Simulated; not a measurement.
{"material": "Fm-3m Ir(110) on P-4m2 Ga₂AsP(100) [zincblende (110)]", "family": "metals on semiconductors and insulators", "design": {"substrate": "Ga2AsP", "film": "Ir", "fit": 1}, "method": "One abrupt interface between two stoichiometric slabs in vacuum, at 0 K, with the film strained to the substrate. Indices are on the axes of each space group's standard setting. Each crystal was relaxed beforehand in r²SCAN+rVV10 in VASP. The learned potential PET-MAD ranked its faces and endings, and with D3 chose the arrangement, and but for magnetic metals and some other magnets set the film's thinning and inner displacements and each slab's far face, which DFT holds as they are. r²SCAN+rVV10 in our DFT code (PAW, 480 eV, dipole correction) relaxed up to 6 Å on each side of the interface, and the same atoms of each slab alone, for up to three pairs of endings. The values are those of the pair with the highest work of separation less the cost of its two cuts, which is the potential's less what the bare slabs gain in DFT. Band edges are those of the unstrained bulk crystals in HSE06, plus any spin–orbit shift from r²SCAN in VASP, lined up by the atoms' potentials in each slab's middle, and followed to the interface along any field there.", "check_against_measurements": {"summary": "The barriers were compared with published measurements on 249 pairs, whatever face was measured and with a pair's two barriers related by its measured gap, and were 0.45 eV off for electrons and 0.53 for holes (root mean square), with the largest misses on wide gaps. Their differences between two substrates under one metal beat predicting none, though for electrons only narrowly without the gaps of over 5 eV, but those between two metals on one substrate didn't: they were 0.44 eV off against 0.38, though 70% of those measured at 0.2 eV or more had the right sign. The works were compared with those of 62 pairs, mostly from liquid drops on ceramics or glass and then raised by 28% (the median by which the solid metals' calculated surface energies exceed their liquids' measured surface tensions), and were 0.76 J/m² too high on average, most of all on nitrides, SiC and diamond, and their differences were worse than predicting none (1.04 against 0.54 J/m²). The dipole is unchecked. Where two metals' barriers were calculated to differ by 0.65 eV or more, the measured difference was typically a third of that, so a ranking of metals is the calculation's, and may not hold in real contacts. The 25 electron barriers that were calculated at 0.6 eV or less, with 1.5 eV or more for holes, were 0.5 eV too low on average. About a fifth of the library was added after this comparison: most of its magnets, ordered alloys and semimetals, every crystal of over 24 atoms, and those with Pr, Nd or a noble gas. Eleven electron barriers with those metals, seven of them Cr's, were then 0.77 eV off, or 0.43 without Cr on BN, which was 2.2 eV too low. Three more were stopped unfinished.", "properties": {"electron barrier": {"bar": "missed, with an error in a change of substrate of 0.63 eV, against a bar of 0.40 and 1.31 for predicting no change", "least_change_taken_as_resolved": "0.65 eV"}, "hole barrier": {"bar": "missed, with an error in a change of substrate of 0.80 eV, against a bar of 0.40 and 1.71 for predicting no change", "least_change_taken_as_resolved": "0.8 eV"}}, "failed": {"a barrier's change between two metals on one substrate": "an error of 0.44 eV, against a bar of 0.40 and 0.38 for predicting no change", "work of separation": "an error in a change of 1.04 J/m², against a bar of 0.45 and 0.54 for predicting no change"}}, "known_limit": "Against measurements of liquid metals on crystals with a gap, this method's works of separation did worse than predicting no change. They are those of ideal, clean faces, and can be many times the measured ones, above all on diamond, SiC and nitrides.", "warnings": ["Under this face, Ga₂AsP's ordered cell has planes with unlike shares of As and P, where a random alloy's are alike. So its bare levels and the values belong to this ordering and ending, and needn't be the alloy's.", "Ga₂AsP is a small ordered cell, which stands for a crystal whose mixed atoms are usually disordered. Its gap and band edges may differ from a random one's by a few tenths of an eV.", "Nothing tests how far the two crystals would react in time, or whether this interface could be grown. Other faces, endings or oxygen contents can give very different values."], "caution": "Some of these results are doubtful; see the notes after them.", "substrate": {"formula": "Ga2AsP", "space_group": "P-4m2", "lattice_lengths_A": [3.912, 3.912, 5.561], "face": "(100)", "cells_in_the_ending": 1, "outer_planes_before_relaxing": "GaP, GaAs at 2.0 Å", "on_the_relaxed_bare_face": "each element's outermost atom lies at a depth of 0.0 Å for P, 0.5 Å for Ga and 2.1 Å for As", "hse06_gap_eV": 1.76, "r2scan_rvv10_gap_without_spin_orbit_coupling_eV": 1.45, "spin_orbit_coupling_included": true, "bare_ionisation_energy_eV": 5.4, "bare_electron_affinity_eV": 3.64}, "film": {"formula": "Ir", "space_group": "Fm-3m", "lattice_lengths_A": [3.833, 3.833, 3.833], "face": "(110)", "cells_in_the_ending": 1, "outer_planes_before_relaxing": "Ir, Ir at 1.4 Å, Ir at 2.7 Å", "note": "The lattice lengths are the unstrained crystal's, and the bare levels the strained film's.", "bare_work_function_eV": 4.94}, "fit": "2 cells of Ir(110) on 1 of Ga₂AsP(100), with [001] along [010], in 21.8 Å² and 42 atoms; the film is strained by +2.6% and +2.1% in the plane and −0.9% along its normal", "values": {"electron_barrier_eV": 0.95, "hole_barrier_eV": 0.81, "work_of_separation_J_per_m2": 3.86, "shortest_distance_across_A": 2.19, "interface_dipole_eV": 0.35}, "standard_errors": {}, "definitions": {"electron_barrier_eV": "The substrate's conduction edge less the Fermi level.", "hole_barrier_eV": "The Fermi level less the substrate's valence edge.", "work_of_separation_J_per_m2": "The energy to part the interface into two relaxed slabs, with the film still strained.", "shortest_distance_across_A": "The shortest distance between an atom of the substrate and one of the film.", "interface_dipole_eV": "How far joining raises the film's levels against the substrate's, from where a common vacuum level puts them."}, "search": ["the learned potential PET-MAD, with D3's dispersion, relaxed 32 placings of 2 pairs of endings, and has a work of separation of 3.56 J/m² for this one", "Ga₂AsP ends, before relaxing and in one cell of its face, in GaP, GaAs at 2.0 Å", "Ga₂AsP's indices are on its ordered cell's axes, and its (100) is the (110) face of its parent zincblende"], "other_endings": ["in the same DFT with Ga₂AsP ending in GaAs, GaP at 2.0 Å, which ranks 0.50 J/m² behind: electron barrier 0.89 eV, hole barrier 0.86 eV, dipole +0.42 eV and work of separation 3.37 J/m², with a bare ionisation energy of 5.38 eV for Ga₂AsP and Ir–As nearest across (its joined cell's furthest atom, of Ga, moved 1.15 Å; less sure, for the start of a reaction or of mixing)"], "bonding": "shortest distance across 2.19 Å (Ir–P, the film's atom first); contacts within 1.17 times their covalent radii and 0.7 Å of both atoms' shortest: Ir–P 9.2 per nm² at 2.19–2.20 Å, Ir–Ga 23.0 per nm² at 2.58–2.72 Å", "structure": {"cell_A": [[3.912, 0.0, 0.0], [0.0, 5.561, 0.0], [0.0, 0.0, 48.0]], "symbols": "Ga As Ga P Ga As Ga P Ga As Ga P Ga As Ga P Ga As Ga P Ga As Ga P Ir Ir Ir Ir Ir Ir Ir Ir Ir Ir Ir Ir Ir Ir Ir Ir Ir Ir", "substrate_atoms": 24, "positions_from_the_learned_potential_A": [[1.96, 4.55, 7.66], [0.0, 0.17, 6.92], [0.01, 1.43, 9.04], [1.96, 2.78, 9.19], [1.96, 4.15, 11.14], [0.0, 0.04, 11.08], [0.0, 1.44, 13.07], [1.96, 2.78, 13.07], [1.96, 4.12, 15.03], [0.0, 0.0, 15.03], [0.0, 1.44, 16.98], [1.96, 2.78, 16.98], [1.96, 4.12, 18.94], [0.0, 0.0, 18.94], [0.0, 1.44, 20.89], [1.96, 2.78, 20.89], [1.96, 4.12, 22.85], [0.0, 0.0, 22.85], [3.91, 1.43, 24.82], [1.95, 2.74, 24.76], [1.95, 4.15, 26.61], [3.91, 0.02, 26.82], [3.91, 0.54, 29.23], [1.95, 3.25, 28.79], [1.95, 4.62, 41.08], [3.91, 0.45, 39.93], [1.95, 4.62, 38.52], [3.9, 0.45, 37.16], [1.95, 4.62, 35.85], [3.91, 0.45, 34.51], [1.95, 4.6, 33.14], [3.91, 0.44, 31.85], [1.95, 4.67, 30.46], [1.95, 1.84, 41.08], [3.91, 3.23, 39.93], [1.95, 1.84, 38.52], [3.9, 3.23, 37.16], [1.95, 1.84, 35.85], [3.9, 3.22, 34.51], [1.95, 1.85, 33.11], [3.91, 3.23, 31.83], [1.95, 1.78, 30.4]], "relaxed_positions_A": [[1.96, 4.55, 7.66], [0.0, 0.17, 6.92], [0.01, 1.43, 9.04], [1.96, 2.78, 9.19], [1.96, 4.15, 11.14], [0.0, 0.04, 11.08], [0.0, 1.44, 13.07], [1.96, 2.78, 13.07], [1.96, 4.12, 15.03], [0.0, 0.0, 15.03], [0.0, 1.44, 16.98], [1.96, 2.78, 16.98], [1.96, 4.12, 18.94], [0.0, 0.0, 18.94], [0.0, 1.44, 20.89], [1.96, 2.78, 20.89], [1.96, 4.12, 22.85], [0.0, 0.0, 22.85], [3.91, 1.44, 24.83], [1.95, 2.76, 24.76], [1.95, 4.17, 26.62], [3.91, 0.03, 26.83], [3.91, 0.51, 29.27], [1.95, 3.23, 28.78], [1.96, 4.6, 41.08], [3.91, 0.43, 39.93], [1.95, 4.6, 38.52], [3.91, 0.43, 37.16], [1.95, 4.6, 35.85], [3.91, 0.43, 34.51], [1.95, 4.59, 33.15], [3.91, 0.42, 31.84], [1.95, 4.62, 30.48], [1.96, 1.82, 41.08], [3.91, 3.21, 39.93], [1.95, 1.82, 38.52], [3.91, 3.21, 37.16], [1.95, 1.82, 35.85], [3.91, 3.21, 34.51], [1.95, 1.83, 33.13], [3.91, 3.21, 31.85], [1.95, 1.79, 30.45]], "largest_force_eV_per_A": 0.023}, "notes_on_the_results": {"warnings": ["The crystals have begun to react or mix, and the values include that. These atoms have lost at least half of their shortest bonds to their own crystal, and are bonded to the other: 1 Ga of Ga₂AsP (from P to Ir) and 1 P of Ga₂AsP (from Ga to Ir)."]}, "run_times": ["structure search with the learned potential PET-MAD and D3 (42 atoms): 96 s on 16 vCPUs (AMD EPYC).", "r²SCAN+rVV10 potentials and edges of a bulk crystal in our DFT code (4 atoms): 7 s on 16 vCPUs (Intel Xeon).", "HSE06 band edges of a bulk crystal in our DFT code (4 atoms): 6 s on 16 vCPUs (AMD EPYC).", "r²SCAN+rVV10 relaxation of a slab in our DFT code, 5 runs (18 to 42 atoms): 15 to 87 s each on 16 vCPUs (AMD EPYC, Intel Xeon).", "r²SCAN+rVV10 single point of a slab in our DFT code, 5 runs (18 to 42 atoms): 14 to 107 s each on 16 vCPUs (AMD EPYC, Intel Xeon)."]}